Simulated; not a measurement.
{"formula": "Hf3TaMn8", "space_group": "P1", "property": "Bader charges", "method": {"name": "r²SCAN, with Bader's analysis of the density", "program": "our DFT code", "known_error": "In our tests on over 100 crystals, our DFT code's and VASP's mean charges of an element differed by 0.01 e in the median, and by about 0.3 e at most, in perchlorates, where our DFT code's match a calculation with all the electrons."}, "notes": ["Sites are numbered by element in the order of the structure's list, and are given only where an element's atoms differ by 0.05 e or more.", "A Bader charge is not an oxidation state: in a salt it's usually smaller, and in an alloy it also counts how the atoms share the space.", "Our own script averages the atoms' charges, and gives any maximum of the density on a bond between two like atoms of a non-metal or metalloid to those atoms.", "Electrons between the atoms, as in an electride, count as an atom's unless the density has a maximum there.", "The values leave out spin–orbit coupling.", "The remaining notes are on the crystal's structure and ground state.", "r²SCAN can give a metal moments that are too large, or that the real one lacks, and can choose the wrong order.", "r²SCAN's large moments on Mn made several metals' volumes over 5% too large in our tests."], "structure": {"cell": {"a": 5.08, "b": 5.088, "c": 8.75, "alpha": 74.18, "beta": 73.13, "gamma": 60.17}, "sites": [["Hf", "1a", 0, 0, 0], ["Hf", "1a", 0.132, 0.1095, 0.6226], ["Hf", "1a", 0.5319, 0.5015, 0.4935], ["Ta", "1a", 0.6709, 0.6075, 0.1222], ["Mn", "1a", 0.0717, 0.5488, 0.8117], ["Mn", "1a", 0.0924, 0.5565, 0.3074], ["Mn", "1a", 0.1023, 0.044, 0.3049], ["Mn", "1a", 0.3311, 0.3087, 0.0606], ["Mn", "1a", 0.564, 0.5659, 0.8137], ["Mn", "1a", 0.5664, 0.0542, 0.8133], ["Mn", "1a", 0.589, 0.0682, 0.3082], ["Mn", "1a", 0.8318, 0.8051, 0.5595]], "relaxed_in": "r²SCAN", "starting_structure": "a guess, made by putting other elements into a structure that a learned potential had relaxed, and scaling its cell"}, "values": {"mean_charges_e": {"Hf": 1.22, "Ta": 0.33, "Mn": -0.5}, "charges_of_unlike_sites_e": {"Hf1": 1.28, "Hf2": 1.18, "Hf3": 1.21, "Mn1": -0.52, "Mn2": -0.45, "Mn3": -0.48, "Mn4": -0.43, "Mn5": -0.52, "Mn6": -0.51, "Mn7": -0.49, "Mn8": -0.61}, "mean_basin_volumes_Å3": {"Hf": 15.2, "Ta": 18.6, "Mn": 15.1}}, "ground_state": {"method": "r²SCAN", "program": "our DFT code", "energy_above_hull_meV_per_atom": 27, "magnetic_order": "antiferromagnetic"}, "notes_on_the_results": {"notes": ["The remaining notes are on the crystal's structure and ground state.", "The crystal's relaxation began in space group R3m with 12 atoms in the primitive cell, and didn't keep that symmetry."]}, "run_times": {"this_property": ["Our DFT code, r²SCAN single point with Bader charges (24 atoms, 240 k-points, spin-polarised): 10 min on 16 vCPUs (Intel Xeon)."]}}